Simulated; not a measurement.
{"property": "segregation of a dopant, solute or vacancy to a planar fault", "host": "AlN", "host_structure": "wurtzite", "fault": "I1 stacking fault on (0 0 0 1)", "guest": "interstitial Na, at a charge of +1", "series": ["Interstitials at the I1 stacking fault on (0 0 0 1) in wurtzite AlN"], "definition": "A segregation energy is that of the cell with the guest at a site, less that with it at the reference, 12.6 Å from the fault's middle. A negative one means that the fault binds the guest. The cell has a uniform background of opposite charge, and no free carriers. The record is for this charge alone, which needn't be the stable one. The fault is polar: in r²SCAN an electron's potential energy steps by −0.291 eV across it, as the height rises towards the cation face. So a positive guest lies 0.291 eV higher anywhere above the fault, until free carriers screen the step. Its energies are shifted to count from the crystal on the other side, with the repeated cell's own field taken out. Every method takes r²SCAN's step, so they agree more than they otherwise would.", "method": "r²SCAN, with plane waves and PAW, in a fixed periodic cell of 264 sites, in which the faults lie 27 Å apart and the guest 10.8 Å from its images. The learned potential PET-MAD, which knows no charge, relaxed 35 starts, in the empty spheres and bonds near the fault and far from it. r²SCAN relaxed every atom from 22 starts, among them the potential's lowest forms, shaken and without symmetry. The plane waves faded out smoothly about a cutoff of 510 eV, with Gaussian smearing of 0.01 eV, and energies are taken to zero width. The k-mesh was 2×2×1, shifted off Γ. The DFT code's search for lower electronic states ran on each final structure, and included magnetic ones. HSE06 and PBEsol repeated the main sites as single points on r²SCAN's structures, at 480 and 480 eV. The structures were scaled by 1.002 for PBEsol, which brings the pure host to that functional's own volume. There is no spin–orbit coupling, and no vibration or temperature. Neighbours are listed out to 2.30 Å, or to 1.22 times the nearest one's distance if that is more.", "known_errors": "No segregation energy has been checked against a measurement. Wider or longer cells moved ten guests' energies by 0.003 eV (3%) on average, and at most by 0.019. A search with about three times the starts, and harder shakes, changed one of 32 cases drawn at random by over 0.01 eV: an interstitial H, by 0.08. None of those guests had a lone pair.", "segregation_energy_on_the_lowest_site_found_in_the_fault's_own_layers_eV": {"r2SCAN": 1.289, "HSE06": 1.233, "PBEsol": 1.175}, "agreement": "The methods agree on the sign. They span 0.114, or 9% of their mean size.", "lowest_site_near_the_fault": {"height_ang": -5.09, "segregation_energy_eV": {"r2SCAN": 0.002, "HSE06": 0.001, "PBEsol": 0.005}}, "sites": [{"height_ang": 0.05, "segregation_energy_eV": {"r2SCAN": 1.289, "HSE06": 1.233, "PBEsol": 1.175}, "r2SCAN": {"neighbours_ang": "1 N at 1.987, 1 N at 2.029, 1 Al at 2.317, 2 N at 2.359, 2 Al at 2.416", "bader_charge_e": 0.78, "gap_on_a_mesh_that_misses_the_band_edges_eV": 4.46}}, {"height_ang": 0.3, "segregation_energy_eV": {"r2SCAN": 1.401}, "r2SCAN": {"neighbours_ang": "1 N at 1.968, 3 N at 1.979, 3 Al at 2.348, 3 Al at 2.369", "bader_charge_e": 0.73, "gap_on_a_mesh_that_misses_the_band_edges_eV": 4.84}}, {"height_ang": -0.32, "segregation_energy_eV": {"r2SCAN": 1.341}, "r2SCAN": {"neighbours_ang": "1 Al at 2.113, 3 Al at 2.145, 6 N at 2.190", "bader_charge_e": 0.75, "gap_on_a_mesh_that_misses_the_band_edges_eV": 4.83}}, {"height_ang": 2.39, "segregation_energy_eV": {"r2SCAN": 0.282}, "r2SCAN": {"neighbours_ang": "3 N at 2.102, 3 Al at 2.198, 3 N at 2.297, 3 Al at 2.523", "bader_charge_e": 0.76, "gap_on_a_mesh_that_misses_the_band_edges_eV": 4.84}}, {"height_ang": -2.6, "segregation_energy_eV": {"r2SCAN": 0.005}, "r2SCAN": {"neighbours_ang": "3 N at 2.098, 3 Al at 2.203, 3 N at 2.295, 3 Al at 2.516", "bader_charge_e": 0.76, "gap_on_a_mesh_that_misses_the_band_edges_eV": 4.96}}, {"height_ang": 4.9, "segregation_energy_eV": {"r2SCAN": 0.297}, "r2SCAN": {"neighbours_ang": "3 N at 2.097, 3 Al at 2.203, 3 N at 2.294, 3 Al at 2.515", "bader_charge_e": 0.76, "gap_on_a_mesh_that_misses_the_band_edges_eV": 5.02}}, {"height_ang": -5.09, "segregation_energy_eV": {"r2SCAN": 0.002, "HSE06": 0.001, "PBEsol": 0.005}, "r2SCAN": {"neighbours_ang": "3 N at 2.097, 3 Al at 2.203, 3 N at 2.294, 3 Al at 2.516", "bader_charge_e": 0.76, "gap_on_a_mesh_that_misses_the_band_edges_eV": 5.15}}, {"height_ang": 12.36, "segregation_energy_eV": {"r2SCAN": 0.292}, "r2SCAN": {"neighbours_ang": "3 N at 2.097, 3 Al at 2.203, 3 N at 2.294, 3 Al at 2.516", "bader_charge_e": 0.76, "gap_on_a_mesh_that_misses_the_band_edges_eV": 5.14}}, {"height_ang": -12.57, "role": "the reference", "stands_at_eV": 0.0, "r2SCAN": {"neighbours_ang": "3 N at 2.097, 3 Al at 2.203, 3 N at 2.294, 3 Al at 2.516", "bader_charge_e": 0.76, "gap_on_a_mesh_that_misses_the_band_edges_eV": 5.2}}], "clean_fault_r2SCAN": {"energy_mJ_per_m2": 105, "expansion_along_the_normal_ang": 0.036, "volume_for_each_site_ang3": 10.42}, "perfect_crystal_r2SCAN": {"space_group": "P6_3mc (186)", "unstrained_cell_to_which_the_indices_refer": {"a_ang": 3.107, "b_ang": 3.107, "c_ang": 4.979, "alpha": 90.0, "beta": 90.0, "gamma": 120.0}, "bulk_modulus_at_fixed_shape_and_sites_GPa": 211, "unstrained_gap_eV": 4.91}, "structures_r2SCAN": {"about": "The atoms are those nearest the guest, in Å from it, with z along the fault's normal.", "cell_ang": [[9.321, -5.382, 0.0], [0.0, 10.763, 0.0], [-1.554, 0.897, 27.42]], "at_a_height_of_0.05_ang": ["Na 0.000 0.000 0.000", "N -0.928 0.536 1.674", "N 0.742 -0.427 -1.840", "Al -0.899 0.520 -2.072", "N 2.129 0.541 0.861", "N 0.597 -2.113 0.861", "Al 0.669 1.526 1.750", "Al -0.986 -1.342 1.750", "Al 0.682 -2.241 -1.094", "Al 2.283 0.531 -1.094", "Al 2.188 -1.262 1.526", "N -2.441 -0.404 -1.704", "N -0.870 2.317 -1.704", "Al -2.504 1.446 1.645", "N -2.468 -2.160 0.909", "N 0.637 3.219 0.909", "Al -2.427 -2.180 -1.006", "Al 0.675 3.193 -1.006"], "at_the_reference": ["Na 0.000 0.000 0.000", "N -1.583 0.914 1.027", "N 1.583 0.914 1.027", "N 0.000 -1.828 1.027", "Al -1.711 0.988 -0.975", "Al 0.000 -1.976 -0.975", "Al 1.711 0.988 -0.975", "N -1.539 -0.889 -1.451", "N 0.000 1.777 -1.451", "N 1.539 -0.889 -1.451", "Al -1.613 -0.931 1.692", "Al 0.000 1.862 1.692", "Al 1.613 -0.931 1.692"]}, "run_times": ["r²SCAN relaxation of the perfect crystal, in the DFT code (4 atoms): 10 s on 8 vCPUs (AMD EPYC).", "r²SCAN relaxation of a fault, with single points of it and of the perfect crystal, in the DFT code, 2 runs (22 to 38 atoms): 43 to 101 s each on 16 vCPUs (AMD EPYC).", "a search of a guest's sites and forms on the learned potential PET-MAD (264 atoms): 308 s on 16 vCPUs (AMD EPYC).", "r²SCAN runs of the wide cell without a guest, in the DFT code, 2 runs (264 atoms): 24 to 72 s each on 16 vCPUs (AMD EPYC).", "r²SCAN relaxation and single point of a guest at one site, in the DFT code, 22 runs (265 atoms): 161 to 576 s each on 16 vCPUs (AMD EPYC, Intel Xeon).", "HSE06 single points on r²SCAN's structures, in the DFT code (265 atoms): 51 s on one H100.", "PBEsol search for the perfect crystal's volume, in the DFT code (4 atoms): 4 s on 8 vCPUs (AMD EPYC).", "PBEsol single points on r²SCAN's structures, in the DFT code, 3 runs (265 atoms): 139 to 305 s each on 16 vCPUs (Intel Xeon)."]}